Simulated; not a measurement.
{"material": "Pnnm FeP₂(010) on Pnma Cd₂GeAs₄(100)", "family": "junctions of semiconductors and insulators", "design": {"substrate": "Cd2GeAs4", "film": "FeP2", "fit": 1}, "method": "One abrupt interface between two stoichiometric slabs in vacuum, at 0 K, with the film strained to the substrate. Indices are on the axes of each space group's standard setting. Each crystal was relaxed beforehand in r²SCAN+rVV10 in VASP. The learned potential PET-MAD ranked its faces and endings, and with D3 chose the arrangement, and but for magnetic metals and some other magnets set the film's thinning and inner displacements and each slab's far face, which DFT holds as they are. r²SCAN+rVV10 in our DFT code (PAW, 480 eV, dipole correction) relaxed up to 6 Å on each side of the interface, and the same atoms of each slab alone, for up to three pairs of endings. The values are those of the pair with the highest work of separation less the cost of its two cuts, which is the potential's less what the bare slabs gain in DFT. Band edges are those of the unstrained bulk crystals in HSE06, plus any spin–orbit shift, lined up by the atoms' potentials in each slab's middle, and followed to the interface along any field there. The spin–orbit shifts of Cd₂GeAs₄ are from r²SCAN in VASP.", "check_against_measurements": {"summary": "The valence offsets were compared with published measurements on 103 pairs, whatever face was measured, and the conduction offsets on 40, many of them derived from measured gaps. They were 0.91 and 0.93 eV off (root mean square). Half of the valence offsets were within 0.38 eV, but 19 missed by over 1 eV, and the worst by 3.9 eV. Sorted afterwards, those with a face that is said to be made neutral by a partly filled plane, or with a warning of a field, did no better than predicting no change, and those with a gap of over 6 eV were about 1.2 eV off. The work and the dipole are unchecked. About a fifth of the library was added after this comparison: most of its magnets, ordered alloys and semimetals, every crystal of over 24 atoms, and those with Pr, Nd or a noble gas.", "properties": {"valence offset": {"bar": "missed, with a mean error in a change of 0.92 eV, against a bar of 0.35 and 1.76 for predicting no change", "least_change_taken_as_resolved": "0.95 eV"}, "conduction offset": {"bar": "missed, with a mean error in a change of 0.70 eV, against a bar of 0.35 and 1.42 for predicting no change", "least_change_taken_as_resolved": "0.95 eV"}}}, "warnings": ["Only those faces of Cd₂GeAs₄ that have small cells were tried, so it may have one of lower energy.", "Nothing tests how far the two crystals would react in time, or whether this interface could be grown. Other faces, endings or oxygen contents can give very different values."], "caution": "Some of these results are doubtful; see the notes after them.", "substrate": {"formula": "Cd2GeAs4", "space_group": "Pnma", "lattice_lengths_A": [7.23, 7.416, 12.73], "face": "(100)", "cells_in_the_ending": 1, "outer_planes_before_relaxing": "Cd₂GeAs₂, As₂ at 0.5 Å, GeAs₂ at 1.2 Å, Cd₂As₂ at 1.5 Å", "on_the_relaxed_bare_face": "each element's outermost atom lies at a depth of 0.0 Å for As, 0.3 Å for Ge and 1.0 Å for Cd", "hse06_gap_eV": 0.73, "r2scan_rvv10_gap_without_spin_orbit_coupling_eV": 0.57, "spin_orbit_coupling_included": true, "bare_ionisation_energy_eV": 5.1, "bare_electron_affinity_eV": 4.37}, "film": {"formula": "FeP2", "space_group": "Pnnm", "lattice_lengths_A": [4.918, 5.621, 2.711], "face": "(010)", "cells_in_the_ending": 1, "outer_planes_before_relaxing": "P, Fe at 0.7 Å, P at 1.5 Å, P at 2.8 Å", "on_the_relaxed_bare_face": "each element's outermost atom lies at a depth of 0.0 Å for P and 0.9 Å for Fe", "note": "The lattice lengths are the unstrained crystal's, and the bare levels the strained film's.", "hse06_gap_eV": 1.53, "r2scan_rvv10_gap_without_spin_orbit_coupling_eV": 0.68, "spin_orbit_coupling_included": false, "bare_ionisation_energy_eV": 6.5, "bare_electron_affinity_eV": 4.96}, "fit": "7 cells of FeP₂(010) on 1 of Cd₂GeAs₄(100), with [10-2] along [010], in 94.4 Å² and 266 atoms; the film is strained by +3.0% and −1.8% in the plane and +0.1% along its normal", "values": {"valence_offset_eV": -1.0, "conduction_offset_eV": -0.2, "work_of_separation_J_per_m2": 1.16, "shortest_distance_across_A": 2.36, "interface_dipole_eV": 0.4, "alignment": "staggered (type II), with the lower conduction edge in FeP₂ and the higher valence edge in Cd₂GeAs₄"}, "standard_errors": {"valence_offset_eV": 0.2, "conduction_offset_eV": 0.2, "interface_dipole_eV": 0.2}, "definitions": {"valence_offset_eV": "The film's valence edge less the substrate's.", "conduction_offset_eV": "The film's conduction edge less the substrate's.", "work_of_separation_J_per_m2": "The energy to part the interface into two relaxed slabs, with the film still strained.", "shortest_distance_across_A": "The shortest distance between an atom of the substrate and one of the film.", "interface_dipole_eV": "How far joining raises the film's levels against the substrate's, from where a common vacuum level puts them.", "standard_errors": "Rough allowances for tied endings, a field in a slab, charge in r²SCAN's bands or a semimetal's gap on the k-mesh. They aren't statistical, and leave out the method's own error."}, "search": ["the learned potential PET-MAD, with D3's dispersion, relaxed 32 placings, and has a work of separation of 1.38 J/m² for this one", "Cd₂GeAs₄ ends, before relaxing and in one cell of its face, in Cd₂GeAs₂, As₂ at 0.5 Å, GeAs₂ at 1.2 Å, Cd₂As₂ at 1.5 Å", "FeP₂ ends, before relaxing and in one cell of its face, in P, Fe at 0.7 Å, P at 1.5 Å, P at 2.8 Å"], "other_endings": [], "bonding": "shortest distance across 2.36 Å (P–As, the film's atom first); contacts within 1.17 times their covalent radii and 0.7 Å of both atoms' shortest: P–As 2.1 per nm² at 2.36–2.37 Å, Fe–Ge 1.1 per nm² at 2.50 Å, P–Ge 1.1 per nm² at 2.51 Å, Fe–As 4.2 per nm² at 2.51–2.78 Å, P–Cd 2.1 per nm² at 2.55–2.79 Å, Fe–Cd 2.1 per nm² at 2.69–2.92 Å", "structure": {"cell_A": [[7.416, 0.0, 0.0], [0.0, 12.73, 0.0], [0.0, 0.0, 60.48]], "symbols": "As As Cd Cd Ge As As As As Ge Cd Cd As As As As Cd Cd Ge As As As As Ge Cd Cd As As As As Cd Cd Ge As As As As Ge Cd Cd As As As As Cd Cd Ge As As As As Ge Cd Cd As As As As Cd Cd Ge As As As As Ge Cd Cd As As As As Cd Cd Ge As As As As Ge Cd Cd As As As As Cd Cd Ge As As As As Ge Cd Cd As As P Fe P P Fe P P Fe P P Fe P P Fe P P Fe P P Fe P P Fe P P Fe P P Fe P P Fe P P Fe P P Fe P P Fe P P Fe P P Fe P P Fe P P Fe P P Fe P P Fe P P Fe P P Fe P P Fe P P Fe P P Fe P P Fe P P Fe P P Fe P P Fe P P Fe P P Fe P P Fe P P Fe P P Fe P P Fe P P Fe P P Fe P P Fe P P Fe P P Fe P P Fe P P Fe P P Fe P P Fe P P Fe P P Fe P P Fe P P Fe P P Fe P P Fe P P Fe P P Fe P P Fe P P Fe P P Fe P P Fe P", "substrate_atoms": 98, "positions_from_the_learned_potential_A": [[1.86, 5.37, 7.45], [1.85, 12.38, 7.17], [0.33, 1.64, 8.07], [3.38, 1.64, 8.07], [5.56, 5.44, 7.34], [3.79, 8.62, 7.78], [7.34, 8.62, 7.77], [3.71, 4.21, 8.53], [7.41, 4.22, 8.53], [1.86, 7.5, 8.74], [0.1, 11.1, 8.81], [3.6, 11.1, 8.81], [5.57, 0.37, 8.95], [5.56, 7.47, 8.96], [1.85, 0.99, 11.03], [1.86, 6.88, 11.13], [0.18, 4.73, 11.11], [3.53, 4.73, 11.11], [5.56, 1.03, 11.25], [3.79, 10.51, 11.48], [7.33, 10.51, 11.48], [3.61, 2.23, 12.14], [0.1, 2.23, 12.14], [1.85, 11.68, 12.39], [7.23, 8.02, 12.48], [3.9, 8.02, 12.48], [5.56, 5.85, 12.49], [5.56, 11.75, 12.64], [1.85, 5.38, 14.6], [1.85, 12.22, 14.76], [0.19, 1.66, 14.76], [3.52, 1.66, 14.76], [5.56, 5.31, 14.85], [3.81, 8.59, 15.11], [7.32, 8.59, 15.11], [3.61, 4.14, 15.76], [0.1, 4.14, 15.76], [1.85, 7.42, 16.01], [7.23, 11.07, 16.1], [3.9, 11.07, 16.1], [5.56, 0.51, 16.11], [5.56, 7.35, 16.26], [1.85, 0.98, 18.22], [1.85, 6.88, 18.37], [0.19, 4.71, 18.38], [3.52, 4.71, 18.38], [5.56, 1.05, 18.47], [3.81, 10.5, 18.72], [7.32, 10.5, 18.72], [3.61, 2.23, 19.37], [0.1, 2.23, 19.37], [1.85, 11.68, 19.62], [7.23, 8.02, 19.71], [3.9, 8.02, 19.71], [5.56, 5.85, 19.72], [5.56, 11.75, 19.87], [1.85, 5.38, 21.83], [1.85, 12.22, 21.99], [0.19, 1.66, 21.99], [3.52, 1.66, 21.99], [5.56, 5.31, 22.08], [3.81, 8.59, 22.34], [7.32, 8.59, 22.34], [3.61, 4.14, 22.99], [0.1, 4.14, 22.99], [1.85, 7.42, 23.24], [7.23, 11.07, 23.33], [3.9, 11.07, 23.33], [5.56, 0.51, 23.34], [5.56, 7.35, 23.49], [1.85, 0.98, 25.45], [1.85, 6.88, 25.6], [0.19, 4.71, 25.61], [3.52, 4.71, 25.61], [5.56, 1.05, 25.7], [3.81, 10.5, 25.95], [7.32, 10.5, 25.95], [3.61, 2.24, 26.64], [0.08, 2.23, 26.55], [1.86, 11.68, 26.79], [7.04, 7.88, 26.63], [3.87, 7.99, 27.01], [5.5, 5.74, 27.14], [5.58, 11.75, 27.11], [1.85, 5.28, 29.01], [1.95, 12.37, 29.1], [7.4, 1.42, 29.05], [3.5, 1.86, 29.35], [5.52, 5.48, 29.73], [3.53, 8.45, 29.61], [7.35, 8.67, 29.11], [3.5, 4.27, 30.5], [0.08, 3.95, 29.96], [1.48, 7.24, 30.47], [7.08, 11.2, 29.85], [2.82, 10.61, 30.81], [5.58, 1.35, 31.06], [5.67, 7.84, 30.65], [5.94, 8.03, 53.31], [3.88, 7.76, 52.49], [3.88, 5.64, 51.85], [4.38, 8.34, 50.5], [3.3, 4.98, 49.77], [3.28, 7.08, 49.04], [5.94, 8.0, 47.72], [3.83, 7.71, 46.98], [3.84, 5.6, 46.24], [4.38, 8.33, 44.91], [3.3, 4.98, 44.17], [3.29, 7.09, 43.43], [5.94, 8.0, 42.1], [3.83, 7.71, 41.36], [3.84, 5.6, 40.62], [4.38, 8.33, 39.29], [3.3, 4.98, 38.54], [3.29, 7.09, 37.8], [5.9, 7.99, 36.48], [3.79, 7.69, 35.73], [3.9, 5.54, 34.99], [4.3, 8.38, 33.69], [3.59, 4.82, 32.9], [3.11, 6.87, 32.6], [0.65, 6.21, 53.31], [6.0, 5.95, 52.49], [6.0, 3.83, 51.85], [6.5, 6.52, 50.5], [5.42, 3.16, 49.77], [5.4, 5.26, 49.04], [0.64, 6.18, 47.72], [5.95, 5.89, 46.98], [5.96, 3.79, 46.24], [6.49, 6.51, 44.91], [5.42, 3.16, 44.17], [5.4, 5.27, 43.43], [0.64, 6.18, 42.1], [5.95, 5.89, 41.36], [5.96, 3.79, 40.62], [6.49, 6.51, 39.29], [5.42, 3.16, 38.54], [5.4, 5.27, 37.8], [0.64, 6.18, 36.47], [5.96, 5.89, 35.75], [6.01, 3.77, 35.02], [6.53, 6.58, 33.72], [5.58, 3.05, 32.99], [5.61, 5.17, 32.34], [3.83, 9.85, 53.31], [1.76, 9.58, 52.49], [1.76, 7.46, 51.85], [2.26, 10.15, 50.5], [1.18, 6.8, 49.77], [1.16, 8.9, 49.04], [3.82, 9.82, 47.72], [1.71, 9.53, 46.98], [1.73, 7.42, 46.24], [2.26, 10.15, 44.91], [1.18, 6.8, 44.17], [1.17, 8.91, 43.43], [3.82, 9.82, 42.1], [1.71, 9.53, 41.36], [1.73, 7.42, 40.62], [2.26, 10.15, 39.29], [1.18, 6.8, 38.54], [1.17, 8.91, 37.8], [3.78, 9.79, 36.5], [1.68, 9.55, 35.77], [1.65, 7.47, 34.99], [2.22, 10.25, 33.76], [1.03, 7.09, 32.9], [1.01, 9.18, 32.28], [7.0, 0.76, 53.31], [4.94, 0.49, 52.49], [4.94, 11.1, 51.85], [5.44, 1.06, 50.5], [4.36, 10.44, 49.77], [4.34, 12.54, 49.04], [7.0, 0.72, 47.72], [4.89, 0.43, 46.98], [4.9, 11.06, 46.24], [5.44, 1.06, 44.91], [4.36, 10.44, 44.17], [4.34, 12.54, 43.43], [7.0, 0.72, 42.1], [4.89, 0.43, 41.36], [4.9, 11.06, 40.62], [5.44, 1.06, 39.29], [4.36, 10.44, 38.54], [4.34, 12.54, 37.8], [7.01, 0.72, 36.49], [4.9, 0.43, 35.8], [4.88, 11.05, 35.06], [5.53, 1.06, 33.86], [4.32, 10.49, 33.04], [4.41, 12.58, 32.43], [1.71, 11.67, 53.31], [7.06, 11.4, 52.49], [7.06, 9.28, 51.85], [0.15, 11.97, 50.5], [6.48, 8.62, 49.77], [6.46, 10.72, 49.04], [1.7, 11.63, 47.72], [7.01, 11.35, 46.98], [7.02, 9.24, 46.24], [0.14, 11.97, 44.91], [6.48, 8.62, 44.17], [6.46, 10.73, 43.43], [1.7, 11.63, 42.1], [7.01, 11.35, 41.36], [7.02, 9.24, 40.62], [0.14, 11.97, 39.29], [6.48, 8.62, 38.54], [6.46, 10.73, 37.8], [1.68, 11.64, 36.5], [7.0, 11.35, 35.75], [6.96, 9.26, 35.02], [0.17, 12.0, 33.66], [6.32, 8.67, 32.95], [6.39, 10.78, 32.23], [4.89, 2.57, 53.31], [2.82, 2.31, 52.49], [2.82, 0.19, 51.85], [3.32, 2.88, 50.5], [2.24, 12.26, 49.77], [2.22, 1.62, 49.04], [4.88, 2.54, 47.72], [2.77, 2.25, 46.98], [2.78, 0.15, 46.24], [3.32, 2.88, 44.91], [2.24, 12.26, 44.17], [2.23, 1.63, 43.43], [4.88, 2.54, 42.1], [2.77, 2.25, 41.36], [2.78, 0.15, 40.62], [3.32, 2.88, 39.29], [2.24, 12.26, 38.54], [2.23, 1.63, 37.8], [4.88, 2.54, 36.49], [2.78, 2.25, 35.74], [2.79, 0.16, 35.04], [3.38, 2.82, 33.62], [2.29, 12.33, 33.02], [2.23, 1.64, 32.13], [2.77, 4.39, 53.31], [0.7, 4.13, 52.49], [0.7, 2.01, 51.85], [1.2, 4.7, 50.5], [0.13, 1.35, 49.77], [0.1, 3.44, 49.04], [2.76, 4.36, 47.72], [0.65, 4.07, 46.98], [0.67, 1.97, 46.24], [1.2, 4.69, 44.91], [0.12, 1.34, 44.17], [0.11, 3.45, 43.43], [2.76, 4.36, 42.1], [0.65, 4.07, 41.36], [0.67, 1.97, 40.62], [1.2, 4.69, 39.29], [0.12, 1.34, 38.54], [0.11, 3.45, 37.8], [2.77, 4.36, 36.47], [0.69, 4.1, 35.71], [0.7, 1.98, 35.0], [1.38, 4.9, 33.5], [0.15, 1.39, 32.98], [0.2, 3.5, 32.27]], "relaxed_positions_A": [[1.86, 5.37, 7.45], [1.85, 12.38, 7.17], [0.33, 1.64, 8.07], [3.38, 1.64, 8.07], [5.56, 5.44, 7.34], [3.79, 8.62, 7.78], [7.34, 8.62, 7.77], [3.71, 4.21, 8.53], [7.41, 4.22, 8.53], [1.86, 7.5, 8.74], [0.1, 11.1, 8.81], [3.6, 11.1, 8.81], [5.57, 0.37, 8.95], [5.56, 7.47, 8.96], [1.85, 0.99, 11.03], [1.86, 6.88, 11.13], [0.18, 4.73, 11.11], [3.53, 4.73, 11.11], [5.56, 1.03, 11.25], [3.79, 10.51, 11.48], [7.33, 10.51, 11.48], [3.61, 2.23, 12.14], [0.1, 2.23, 12.14], [1.85, 11.68, 12.39], [7.23, 8.02, 12.48], [3.9, 8.02, 12.48], [5.56, 5.85, 12.49], [5.56, 11.75, 12.64], [1.85, 5.38, 14.6], [1.85, 12.22, 14.76], [0.19, 1.66, 14.76], [3.52, 1.66, 14.76], [5.56, 5.31, 14.85], [3.81, 8.59, 15.11], [7.32, 8.59, 15.11], [3.61, 4.14, 15.76], [0.1, 4.14, 15.76], [1.85, 7.42, 16.01], [7.23, 11.07, 16.1], [3.9, 11.07, 16.1], [5.56, 0.51, 16.11], [5.56, 7.35, 16.26], [1.85, 0.98, 18.22], [1.85, 6.88, 18.37], [0.19, 4.71, 18.38], [3.52, 4.71, 18.38], [5.56, 1.05, 18.47], [3.81, 10.5, 18.72], [7.32, 10.5, 18.72], [3.61, 2.23, 19.37], [0.1, 2.23, 19.37], [1.85, 11.68, 19.62], [7.23, 8.02, 19.71], [3.9, 8.02, 19.71], [5.56, 5.85, 19.72], [5.56, 11.75, 19.87], [1.85, 5.38, 21.83], [1.85, 12.22, 21.99], [0.19, 1.66, 21.99], [3.52, 1.66, 21.99], [5.56, 5.31, 22.08], [3.81, 8.59, 22.34], [7.32, 8.59, 22.34], [3.61, 4.14, 22.99], [0.1, 4.14, 22.99], [1.85, 7.42, 23.24], [7.23, 11.07, 23.33], [3.9, 11.07, 23.33], [5.56, 0.51, 23.34], [5.56, 7.35, 23.49], [1.85, 0.98, 25.45], [1.85, 6.88, 25.6], [0.19, 4.71, 25.61], [3.52, 4.71, 25.61], [5.56, 1.05, 25.7], [3.81, 10.5, 25.95], [7.32, 10.5, 25.95], [3.6, 2.24, 26.62], [0.09, 2.23, 26.55], [1.86, 11.68, 26.82], [6.99, 7.87, 26.6], [3.92, 7.96, 26.98], [5.51, 5.7, 27.17], [5.57, 11.74, 27.1], [1.85, 5.27, 29.01], [1.97, 12.38, 29.13], [7.4, 1.4, 29.03], [3.56, 1.86, 29.32], [5.55, 5.47, 29.84], [3.49, 8.41, 29.6], [7.37, 8.67, 29.1], [3.47, 4.26, 30.5], [0.09, 3.9, 29.99], [1.43, 7.18, 30.49], [7.06, 11.2, 29.85], [2.9, 10.62, 30.82], [5.61, 1.35, 31.06], [5.67, 7.87, 30.61], [5.95, 8.06, 53.4], [3.88, 7.8, 52.57], [3.88, 5.68, 51.93], [4.38, 8.37, 50.59], [3.31, 5.02, 49.85], [3.28, 7.11, 49.12], [5.94, 8.03, 47.81], [3.83, 7.74, 47.07], [3.85, 5.64, 46.32], [4.38, 8.37, 44.99], [3.3, 5.02, 44.25], [3.29, 7.12, 43.51], [5.94, 8.03, 42.18], [3.83, 7.74, 41.44], [3.85, 5.64, 40.7], [4.38, 8.37, 39.37], [3.3, 5.02, 38.63], [3.29, 7.12, 37.89], [5.9, 8.02, 36.54], [3.78, 7.71, 35.78], [3.91, 5.55, 35.05], [4.33, 8.41, 33.73], [3.57, 4.84, 32.95], [3.08, 6.87, 32.77], [0.65, 6.24, 53.4], [6.0, 5.98, 52.57], [6.0, 3.86, 51.93], [6.5, 6.55, 50.59], [5.42, 3.2, 49.85], [5.4, 5.29, 49.12], [0.64, 6.21, 47.81], [5.95, 5.92, 47.07], [5.96, 3.82, 46.32], [6.5, 6.55, 44.99], [5.42, 3.2, 44.25], [5.41, 5.3, 43.51], [0.64, 6.21, 42.18], [5.95, 5.92, 41.44], [5.96, 3.82, 40.7], [6.5, 6.55, 39.37], [5.42, 3.2, 38.63], [5.41, 5.3, 37.89], [0.63, 6.21, 36.54], [5.96, 5.92, 35.81], [6.01, 3.79, 35.07], [6.51, 6.57, 33.72], [5.55, 3.07, 33.06], [5.58, 5.17, 32.33], [3.83, 9.88, 53.4], [1.76, 9.62, 52.57], [1.76, 7.5, 51.93], [2.27, 10.19, 50.59], [1.19, 6.84, 49.85], [1.16, 8.93, 49.12], [3.82, 9.85, 47.81], [1.71, 9.56, 47.07], [1.73, 7.46, 46.32], [2.26, 10.18, 44.99], [1.18, 6.83, 44.25], [1.17, 8.94, 43.51], [3.82, 9.85, 42.18], [1.71, 9.56, 41.44], [1.73, 7.46, 40.7], [2.26, 10.18, 39.37], [1.18, 6.83, 38.63], [1.17, 8.94, 37.89], [3.79, 9.82, 36.57], [1.69, 9.58, 35.84], [1.63, 7.52, 35.05], [2.21, 10.26, 33.82], [1.03, 7.14, 32.96], [1.02, 9.22, 32.32], [7.01, 0.79, 53.4], [4.94, 0.52, 52.57], [4.94, 11.13, 51.93], [5.44, 1.1, 50.59], [4.36, 10.47, 49.85], [4.34, 12.57, 49.12], [7.0, 0.76, 47.81], [4.89, 0.47, 47.07], [4.9, 11.09, 46.32], [5.44, 1.09, 44.99], [4.36, 10.47, 44.25], [4.35, 12.58, 43.51], [7.0, 0.76, 42.18], [4.89, 0.47, 41.44], [4.9, 11.09, 40.7], [5.44, 1.09, 39.37], [4.36, 10.47, 38.63], [4.35, 12.58, 37.89], [7.01, 0.76, 36.55], [4.91, 0.46, 35.87], [4.89, 11.09, 35.12], [5.5, 1.07, 33.9], [4.32, 10.54, 33.1], [4.4, 12.6, 32.44], [1.71, 11.7, 53.4], [7.06, 11.44, 52.57], [7.06, 9.32, 51.93], [0.15, 12.01, 50.59], [6.48, 8.65, 49.85], [6.46, 10.75, 49.12], [1.7, 11.67, 47.81], [7.01, 11.38, 47.07], [7.02, 9.28, 46.32], [0.14, 12.0, 44.99], [6.48, 8.65, 44.25], [6.47, 10.76, 43.51], [1.7, 11.67, 42.18], [7.01, 11.38, 41.44], [7.02, 9.28, 40.7], [0.14, 12.0, 39.37], [6.48, 8.65, 38.63], [6.47, 10.76, 37.89], [1.68, 11.67, 36.57], [7.01, 11.38, 35.81], [6.97, 9.29, 35.06], [0.17, 12.02, 33.72], [6.33, 8.69, 32.99], [6.39, 10.77, 32.27], [4.89, 2.61, 53.4], [2.82, 2.34, 52.57], [2.82, 0.22, 51.93], [3.33, 2.91, 50.59], [2.25, 12.29, 49.85], [2.22, 1.66, 49.12], [4.88, 2.57, 47.81], [2.77, 2.29, 47.07], [2.79, 0.18, 46.32], [3.32, 2.91, 44.99], [2.24, 12.29, 44.25], [2.23, 1.67, 43.51], [4.88, 2.57, 42.18], [2.77, 2.29, 41.44], [2.79, 0.18, 40.7], [3.32, 2.91, 39.37], [2.24, 12.29, 38.63], [2.23, 1.67, 37.89], [4.88, 2.57, 36.56], [2.79, 2.28, 35.81], [2.8, 0.19, 35.11], [3.37, 2.82, 33.69], [2.32, 12.35, 33.1], [2.24, 1.62, 32.18], [2.77, 4.43, 53.4], [0.7, 4.16, 52.57], [0.7, 2.04, 51.93], [1.21, 4.73, 50.59], [0.13, 1.38, 49.85], [0.1, 3.48, 49.12], [2.76, 4.39, 47.81], [0.65, 4.11, 47.07], [0.67, 2.0, 46.32], [1.2, 4.73, 44.99], [0.12, 1.38, 44.25], [0.11, 3.48, 43.51], [2.76, 4.39, 42.18], [0.65, 4.11, 41.44], [0.67, 2.0, 40.7], [1.2, 4.73, 39.37], [0.12, 1.38, 38.63], [0.11, 3.48, 37.89], [2.77, 4.38, 36.54], [0.69, 4.12, 35.77], [0.71, 2.0, 35.06], [1.33, 4.89, 33.54], [0.16, 1.39, 33.03], [0.15, 3.5, 32.33]], "largest_force_eV_per_A": 0.057}, "notes_on_the_results": {"warnings": ["Alone, the slab of Cd₂GeAs₄ has states deep in its gap, as a face that isn't fully reconstructed does. Its bare levels, the dipole and the work may therefore be far from a real surface's, and so may the line-up where the crystals hardly bond.", "Alone, the slab of FeP₂ has states deep in its gap, as a face that isn't fully reconstructed does. Its bare levels, the dipole and the work may therefore be far from a real surface's, and so may the line-up where the crystals hardly bond.", "In r²SCAN's narrower gaps the two crystals' bands overlap, so charge that passes between them may make the offsets too small.", "The comparison with measurements had no search of the whole zone, and took every spin–orbit shift from r²SCAN, so it doesn't test how the edges of Cd₂GeAs₄ and FeP₂ are found here."]}, "run_times": ["structure search with the learned potential PET-MAD and D3 (266 atoms): 416 s on 16 vCPUs (AMD EPYC).", "r²SCAN+rVV10 potentials and edges of a bulk crystal in our DFT code, 2 runs (6 to 28 atoms): 7 to 20 s each on 16 vCPUs (AMD EPYC).", "HSE06 band edges of a bulk crystal in our DFT code (28 atoms): 53 s on 60 vCPUs (AMD EPYC).", "HSE06 band edges of a bulk crystal in our DFT code (6 atoms): 6 s on 16 vCPUs (AMD EPYC).", "r²SCAN+rVV10 relaxation of a slab in our DFT code, 3 runs (98 to 266 atoms): 190 to 1,893 s each on 16 vCPUs (AMD EPYC, Intel Xeon).", "r²SCAN+rVV10 single point of a slab in our DFT code, 3 runs (98 to 266 atoms): 118 to 972 s each on 16 vCPUs (AMD EPYC, Intel Xeon).", "HSE06 band edges of Cd₂GeAs₄, at listed points and over the zone, in our DFT code (28 atoms): 30 s on 16 vCPUs (AMD EPYC).", "HSE06 band edges of FeP₂, at listed points and over the zone, in our DFT code (6 atoms): 11 s on 16 vCPUs (AMD EPYC)."]}